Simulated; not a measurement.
{"series": "Interstitials diffusing along the coincidence interface of tetragonal WSi2(110) with Ta-terminated WC-type TaN(0001)", "what_changes": "the moving element", "about": "These values are gathered from the members' own records, and the series may have further members that aren't given here. A pair of members is compared in the methods that have both. The methods disagree on it if two put it in opposite orders, each by more than any stated margin, and it's otherwise too close to tell if one is within that margin. Signs are counted likewise. A percentage is null where the mean size is within the margin. Agreement between methods doesn't show that they're right.", "quantities": [{"quantity": "migration barrier in the easiest direction, in eV", "methods_and_checks": ["r²SCAN forms and saddles in the DFT code, from a learned potential's search, with the other methods as single points on those structures, scaled to their own lattices. They're at 0 K, with one defect in a small periodic cell. Each migration barrier counts from the lowest state in its own cell, so an interface that binds the mover can have a higher one than the crystal and still carry more. A migration barrier leaves out the cost of forming the defect. Antisites weren't sought beside a guest, while one of the host's own defects stands for any small group that was found with that atom less or more. Guests weren't tried inside the liner or cap. This sort missed its lab check, of activation energies along wires' interfaces. Differences between liners or caps were off by 0.39 eV, or 128% of their measured size. Real liners and caps are often amorphous, and ours are crystals."], "members": [{"member": "H as an interstitial", "r²SCAN": 0.74, "PBEsol": 0.66, "RPBE": 0.65}, {"member": "C as an interstitial", "r²SCAN": 2.1, "PBEsol": 1.97, "RPBE": 1.97}, {"member": "N as an interstitial", "r²SCAN": 2.42, "PBEsol": 2.27, "RPBE": 2.26}, {"member": "O as an interstitial", "r²SCAN": 2.59, "PBEsol": 2.44, "RPBE": 2.29}, {"member": "the Si interstitial", "r²SCAN": 1.15, "PBEsol": 1.03, "RPBE": 0.99}, {"member": "the W interstitial", "note": "At the interface its lowest form is W on Si and what that has displaced, which in r²SCAN is 1.03 eV under the lowest listed one with no antisite. For the W interstitial, at the interface: its lowest form has an atom on another element's site, and might come apart. For the W interstitial, at the interface: its route along [-111] passes a form with an atom on another element's site, and such routes weren't sought systematically. This cell has three times the area of our usual one for this interface, in which a defect can join its own image, so other movers' values in that one aren't strictly comparable.", "r²SCAN": 3.39, "PBEsol": 3.28, "RPBE": 3.07}], "agreement": {"margin": 0.05, "all methods": {"on_each_member's_sign": {"agree": 6, "disagree": 0}, "on_each_pair's_order": {"agree": 14, "disagree": 0, "too_close_to_tell": 1}}, "PBEsol against r²SCAN": {"on_each_member's_sign": {"agree": 6, "disagree": 0}, "on_each_pair's_order": {"agree": 15, "disagree": 0}, "mean_difference": -0.123, "mean_absolute_difference_as_percent_of_the_mean_size": 6.0, "mean_absolute_difference_in_changes_between_members_as_percent_of_their_mean_size": 2.7}, "RPBE against r²SCAN": {"on_each_member's_sign": {"agree": 6, "disagree": 0}, "on_each_pair's_order": {"agree": 14, "disagree": 0, "too_close_to_tell": 1}, "mean_difference": -0.193, "mean_absolute_difference_as_percent_of_the_mean_size": 9.4, "mean_absolute_difference_in_changes_between_members_as_percent_of_their_mean_size": 9.3}}}, {"quantity": "segregation energy of the lowest state, in eV (negative where it's bound)", "methods_and_checks": ["r²SCAN forms and saddles in the DFT code, from a learned potential's search, with the other methods as single points on those structures, scaled to their own lattices. They're at 0 K, with one defect in a small periodic cell. Each migration barrier counts from the lowest state in its own cell, so an interface that binds the mover can have a higher one than the crystal and still carry more. A migration barrier leaves out the cost of forming the defect. Antisites weren't sought beside a guest, while one of the host's own defects stands for any small group that was found with that atom less or more. Guests weren't tried inside the liner or cap. This sort missed its lab check, of activation energies along wires' interfaces. Differences between liners or caps were off by 0.39 eV, or 128% of their measured size. Real liners and caps are often amorphous, and ours are crystals. The perfect crystal's energy, from which a segregation energy counts, is corrected to a cell of 432 sites, by a method's own change there, or else by that of r²SCAN (or RPBE, for RPBE+D4). In MoSi2 and WSi2 a defect's energy can converge slowly with the cell's size. So a weak binding's sign may differ at a lower coverage. "], "members": [{"member": "H as an interstitial", "r²SCAN": -1.43, "PBEsol": -1.34, "RPBE": -1.35}, {"member": "C as an interstitial", "r²SCAN": -4.47, "PBEsol": -4.2, "RPBE": -4.03}, {"member": "N as an interstitial", "r²SCAN": -4.47, "PBEsol": -4.14, "RPBE": -3.96}, {"member": "O as an interstitial", "r²SCAN": -4.42, "PBEsol": -4.07, "RPBE": -3.93}, {"member": "the Si interstitial", "r²SCAN": -2.77, "PBEsol": -2.81, "RPBE": -2.71}, {"member": "the W interstitial", "note": "At the interface its lowest form is W on Si and what that has displaced, which in r²SCAN is 1.03 eV under the lowest listed one with no antisite. For the W interstitial, at the interface: its lowest form has an atom on another element's site, and might come apart. For the W interstitial, at the interface: its route along [-111] passes a form with an atom on another element's site, and such routes weren't sought systematically. For the W interstitial, in the perfect crystal: its route in any direction passes a form with an atom on another element's site, and such routes weren't sought systematically. This cell has three times the area of our usual one for this interface, in which a defect can join its own image, so other movers' values in that one aren't strictly comparable.", "r²SCAN": -4.82, "PBEsol": -4.79, "RPBE": -4.54}], "agreement": {"margin": 0.05, "all methods": {"on_each_member's_sign": {"agree": 6, "disagree": 0}, "on_each_pair's_order": {"agree": 12, "disagree": 0, "too_close_to_tell": 3}}, "PBEsol against r²SCAN": {"on_each_member's_sign": {"agree": 6, "disagree": 0}, "on_each_pair's_order": {"agree": 12, "disagree": 0, "too_close_to_tell": 3}, "mean_difference": 0.172, "mean_absolute_difference_as_percent_of_the_mean_size": 5.0, "mean_absolute_difference_in_changes_between_members_as_percent_of_their_mean_size": 13.7}, "RPBE against r²SCAN": {"on_each_member's_sign": {"agree": 6, "disagree": 0}, "on_each_pair's_order": {"agree": 12, "disagree": 0, "too_close_to_tell": 3}, "mean_difference": 0.31, "mean_absolute_difference_as_percent_of_the_mean_size": 8.3, "mean_absolute_difference_in_changes_between_members_as_percent_of_their_mean_size": 16.5}}}, {"quantity": "migration barrier in the easiest direction less the perfect crystal's, in eV", "methods_and_checks": ["r²SCAN forms and saddles in the DFT code, from a learned potential's search, with the other methods as single points on those structures, scaled to their own lattices. They're at 0 K, with one defect in a small periodic cell. Each migration barrier counts from the lowest state in its own cell, so an interface that binds the mover can have a higher one than the crystal and still carry more. A migration barrier leaves out the cost of forming the defect. Antisites weren't sought beside a guest, while one of the host's own defects stands for any small group that was found with that atom less or more. Guests weren't tried inside the liner or cap. This sort missed its lab check, of activation energies along wires' interfaces. Differences between liners or caps were off by 0.39 eV, or 128% of their measured size. Real liners and caps are often amorphous, and ours are crystals."], "members": [{"member": "H as an interstitial", "r²SCAN": 0.43, "PBEsol": 0.28, "RPBE": 0.34}, {"member": "C as an interstitial", "r²SCAN": 1.21, "PBEsol": 1.05, "RPBE": 1.17}, {"member": "N as an interstitial", "r²SCAN": 1.54, "PBEsol": 1.41, "RPBE": 1.44}, {"member": "O as an interstitial", "r²SCAN": 1.64, "PBEsol": 1.48, "RPBE": 1.41}, {"member": "the Si interstitial", "r²SCAN": 0.7, "PBEsol": 0.6, "RPBE": 0.58}, {"member": "the W interstitial", "note": "At the interface its lowest form is W on Si and what that has displaced, which in r²SCAN is 1.03 eV under the lowest listed one with no antisite. For the W interstitial, at the interface: its lowest form has an atom on another element's site, and might come apart. For the W interstitial, at the interface: its route along [-111] passes a form with an atom on another element's site, and such routes weren't sought systematically. For the W interstitial, in the perfect crystal: its route in any direction passes a form with an atom on another element's site, and such routes weren't sought systematically. This cell has three times the area of our usual one for this interface, in which a defect can join its own image, so other movers' values in that one aren't strictly comparable.", "r²SCAN": 1.74, "PBEsol": 1.7, "RPBE": 1.53}], "agreement": {"margin": 0.05, "all methods": {"on_each_member's_sign": {"agree": 6, "disagree": 0}, "on_each_pair's_order": {"agree": 14, "disagree": 0, "too_close_to_tell": 1}}, "PBEsol against r²SCAN": {"on_each_member's_sign": {"agree": 6, "disagree": 0}, "on_each_pair's_order": {"agree": 15, "disagree": 0}, "mean_difference": -0.123, "mean_absolute_difference_as_percent_of_the_mean_size": 10.2, "mean_absolute_difference_in_changes_between_members_as_percent_of_their_mean_size": 8.2}, "RPBE against r²SCAN": {"on_each_member's_sign": {"agree": 6, "disagree": 0}, "on_each_pair's_order": {"agree": 14, "disagree": 0, "too_close_to_tell": 1}, "mean_difference": -0.132, "mean_absolute_difference_as_percent_of_the_mean_size": 10.9, "mean_absolute_difference_in_changes_between_members_as_percent_of_their_mean_size": 13.7}}}, {"quantity": "activation energy of that mover's dilute flux in the easiest direction less the perfect crystal's, in eV (with the segregation energy counted)", "methods_and_checks": ["r²SCAN forms and saddles in the DFT code, from a learned potential's search, with the other methods as single points on those structures, scaled to their own lattices. They're at 0 K, with one defect in a small periodic cell. Each migration barrier counts from the lowest state in its own cell, so an interface that binds the mover can have a higher one than the crystal and still carry more. A migration barrier leaves out the cost of forming the defect. Antisites weren't sought beside a guest, while one of the host's own defects stands for any small group that was found with that atom less or more. Guests weren't tried inside the liner or cap. This sort missed its lab check, of activation energies along wires' interfaces. Differences between liners or caps were off by 0.39 eV, or 128% of their measured size. Real liners and caps are often amorphous, and ours are crystals. The perfect crystal's energy, from which a segregation energy counts, is corrected to a cell of 432 sites, by a method's own change there, or else by that of r²SCAN (or RPBE, for RPBE+D4). In MoSi2 and WSi2 a defect's energy can converge slowly with the cell's size. So a weak binding's sign may differ at a lower coverage. "], "members": [{"member": "H as an interstitial", "r²SCAN": -1.0, "PBEsol": -1.06, "RPBE": -1.01}, {"member": "C as an interstitial", "r²SCAN": -3.26, "PBEsol": -3.15, "RPBE": -2.86}, {"member": "N as an interstitial", "r²SCAN": -2.93, "PBEsol": -2.73, "RPBE": -2.51}, {"member": "O as an interstitial", "r²SCAN": -2.78, "PBEsol": -2.59, "RPBE": -2.52}, {"member": "the Si interstitial", "r²SCAN": -2.06, "PBEsol": -2.21, "RPBE": -2.13}, {"member": "the W interstitial", "note": "At the interface its lowest form is W on Si and what that has displaced, which in r²SCAN is 1.03 eV under the lowest listed one with no antisite. For the W interstitial, at the interface: its lowest form has an atom on another element's site, and might come apart. For the W interstitial, at the interface: its route along [-111] passes a form with an atom on another element's site, and such routes weren't sought systematically. For the W interstitial, in the perfect crystal: its route in any direction passes a form with an atom on another element's site, and such routes weren't sought systematically. This cell has three times the area of our usual one for this interface, in which a defect can join its own image, so other movers' values in that one aren't strictly comparable.", "r²SCAN": -3.08, "PBEsol": -3.08, "RPBE": -3.01}], "agreement": {"margin": 0.05, "all methods": {"on_each_member's_sign": {"agree": 6, "disagree": 0}, "on_each_pair's_order": {"agree": 13, "disagree": 1, "too_close_to_tell": 1}}, "PBEsol against r²SCAN": {"on_each_member's_sign": {"agree": 6, "disagree": 0}, "on_each_pair's_order": {"agree": 15, "disagree": 0}, "mean_difference": 0.0483, "mean_absolute_difference_as_percent_of_the_mean_size": 4.7, "mean_absolute_difference_in_changes_between_members_as_percent_of_their_mean_size": 18.0}, "RPBE against r²SCAN": {"on_each_member's_sign": {"agree": 6, "disagree": 0}, "on_each_pair's_order": {"agree": 13, "disagree": 1, "too_close_to_tell": 1}, "mean_difference": 0.178, "mean_absolute_difference_as_percent_of_the_mean_size": 8.1, "mean_absolute_difference_in_changes_between_members_as_percent_of_their_mean_size": 26.7}}}]}